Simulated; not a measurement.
{"material": "Im-3 IrAs₃(110) on F-43m TiPtGe(110)", "family": "junctions of semiconductors and insulators", "design": {"substrate": "TiPtGe", "film": "IrAs3", "fit": 1}, "method": "One abrupt interface between two stoichiometric slabs in vacuum, at 0 K, with the film strained to the substrate. Indices are on the axes of each space group's standard setting. Each crystal was relaxed beforehand in r²SCAN+rVV10 in VASP. The learned potential PET-MAD ranked its faces and endings, and with D3 chose the arrangement, and but for magnetic metals and some other magnets set the film's thinning and inner displacements and each slab's far face, which DFT holds as they are. r²SCAN+rVV10 in our DFT code (PAW, 480 eV, dipole correction) relaxed up to 6 Å on each side of the interface, and the same atoms of each slab alone, for up to three pairs of endings. The values are those of the pair with the highest work of separation less the cost of its two cuts, which is the potential's less what the bare slabs gain in DFT. Band edges are those of the unstrained bulk crystals in HSE06, plus any spin–orbit shift from r²SCAN in VASP, lined up by the atoms' potentials in each slab's middle, and followed to the interface along any field there.", "check_against_measurements": {"summary": "The valence offsets were compared with published measurements on 103 pairs, whatever face was measured, and the conduction offsets on 40, many of them derived from measured gaps. They were 0.91 and 0.93 eV off (root mean square). Half of the valence offsets were within 0.38 eV, but 19 missed by over 1 eV, and the worst by 3.9 eV. Sorted afterwards, those with a face that is said to be made neutral by a partly filled plane, or with a warning of a field, did no better than predicting no change, and those with a gap of over 6 eV were about 1.2 eV off. The work and the dipole are unchecked. About a fifth of the library was added after this comparison: most of its magnets, ordered alloys and semimetals, every crystal of over 24 atoms, and those with Pr, Nd or a noble gas.", "properties": {"valence offset": {"bar": "missed, with a mean error in a change of 0.92 eV, against a bar of 0.35 and 1.76 for predicting no change", "least_change_taken_as_resolved": "0.95 eV"}, "conduction offset": {"bar": "missed, with a mean error in a change of 0.70 eV, against a bar of 0.35 and 1.42 for predicting no change", "least_change_taken_as_resolved": "0.95 eV"}}}, "known_limit": "Our DFT code often warns that a k-mesh, which is shifted off Γ, lacks the crystal's symmetry. For 107 bulk crystals with that warning, the HSE06 gaps were within 0.1 eV of VASP's. Its effect on the slabs is untested.", "warnings": ["Nothing tests how far the two crystals would react in time, or whether this interface could be grown. Other faces, endings or oxygen contents can give very different values."], "caution": "Some of these results are doubtful; see the notes after them.", "substrate": {"formula": "TiPtGe", "space_group": "F-43m", "lattice_lengths_A": [5.937, 5.937, 5.937], "face": "(110)", "cells_in_the_ending": 1, "outer_planes_before_relaxing": "TiPtGe, TiPtGe at 2.1 Å", "on_the_relaxed_bare_face": "each element's outermost atom lies at a depth of 0.0 Å for Ge, 0.0 Å for Ti and 0.1 Å for Pt", "hse06_gap_eV": 1.5, "r2scan_rvv10_gap_without_spin_orbit_coupling_eV": 1.1, "spin_orbit_coupling_included": true, "bare_ionisation_energy_eV": 4.75, "bare_electron_affinity_eV": 3.25}, "film": {"formula": "IrAs3", "space_group": "Im-3", "lattice_lengths_A": [8.492, 8.492, 8.492], "face": "(110)", "cells_in_the_ending": 1, "outer_planes_before_relaxing": "Ir, As₂ at 0.9 Å, As at 1.2 Å, As₂ at 2.1 Å (the cut goes through a plane of Ir₂, and leaves it partly filled, with Ir)", "on_the_relaxed_bare_face": "each element's outermost atom lies at a depth of 0.0 Å for Ir and 0.5 Å for As", "note": "The lattice lengths are the unstrained crystal's, and the bare levels the strained film's.", "hse06_gap_eV": 0.73, "r2scan_rvv10_gap_without_spin_orbit_coupling_eV": 0.4, "spin_orbit_coupling_included": true, "bare_ionisation_energy_eV": 4.06, "bare_electron_affinity_eV": 3.33}, "fit": "1 cell of IrAs₃(110) on 2 of TiPtGe(110), with [1-11] along [1-1-2], in 49.8 Å² and 130 atoms; the film is strained by −1.1% and −1.1% in the plane and +0.9% along its normal", "values": {"valence_offset_eV": 0.78, "conduction_offset_eV": 0.0, "work_of_separation_J_per_m2": 2.88, "shortest_distance_across_A": 2.5, "interface_dipole_eV": 0.08, "alignment": "between types I and II, as the two conduction edges are nearly level"}, "standard_errors": {}, "definitions": {"valence_offset_eV": "The film's valence edge less the substrate's.", "conduction_offset_eV": "The film's conduction edge less the substrate's.", "work_of_separation_J_per_m2": "The energy to part the interface into two relaxed slabs, with the film still strained.", "shortest_distance_across_A": "The shortest distance between an atom of the substrate and one of the film.", "interface_dipole_eV": "How far joining raises the film's levels against the substrate's, from where a common vacuum level puts them."}, "search": ["the learned potential PET-MAD, with D3's dispersion, relaxed 32 placings of 2 pairs of endings, and has a work of separation of 3.00 J/m² for this one", "TiPtGe ends, before relaxing and in one cell of its face, in TiPtGe, TiPtGe at 2.1 Å", "IrAs₃ ends, before relaxing and in one cell of its face, in Ir, As₂ at 0.9 Å, As at 1.2 Å, As₂ at 2.1 Å (the cut goes through a plane of Ir₂, and leaves it partly filled, with Ir)"], "other_endings": ["in the same DFT with IrAs₃ ending in IrAs, As₂ at 0.9 Å, As at 1.8 Å, As₂ at 2.1 Å (the cut goes through a plane of Ir₂As₂, and leaves it partly filled, with IrAs), which ranks 0.23 J/m² behind: valence offset +0.88 eV, conduction offset +0.10 eV, dipole +0.49 eV and work of separation 2.84 J/m², with a bare ionisation energy of 4.37 eV for IrAs₃ and Ir–Ge nearest across (its joined cell's furthest atom, of As, moved 1.48 Å; less sure, for states deep in a bare slab's gap and a rearranged joined cell)"], "bonding": "shortest distance across 2.50 Å (As–Pt, the film's atom first); contacts within 1.17 times their covalent radii and 0.7 Å of both atoms' shortest: As–Pt 4.0 per nm² at 2.50–2.51 Å, As–Ti 10.0 per nm² at 2.52–3.02 Å, Ir–Ge 4.0 per nm² at 2.60–2.63 Å, Ir–Pt 2.0 per nm² at 2.75 Å, As–Ge 2.0 per nm² at 2.78 Å, Ir–Ti 4.0 per nm² at 3.00–3.18 Å", "structure": {"cell_A": [[4.198, 5.937, 0.0], [-4.198, 5.937, 0.0], [0.0, 0.0, 60.48]], "symbols": "Ti Pt Ge Ti Pt Ge Ti Pt Ge Ti Pt Ge Ti Pt Ge Ti Pt Ge Ti Pt Ge Ti Pt Ge Ti Pt Ge Ti Pt Ge Ti Pt Ge Ti Pt Ge Ti Pt Ge Ti Pt Ge Ti Pt Ge Ti Pt Ge Ti Pt Ge Ti Pt Ge Ti Pt Ge Ti Pt Ge Ti Pt Ge Ti Pt Ge Ir As As As As As As Ir Ir As As As As As As Ir Ir As As As As As As Ir Ir As As As As As As Ir Ir As As As As As As Ir Ir As As As As As As Ir Ir As As As As As As Ir Ir As As As As As As Ir", "substrate_atoms": 66, "positions_from_the_learned_potential_A": [[0.0, 11.85, 7.29], [2.1, 4.44, 7.36], [0.0, 2.99, 7.2], [-2.1, 8.89, 9.32], [-0.0, 1.47, 9.35], [-2.1, 5.96, 9.36], [0.0, 0.0, 11.44], [2.1, 4.46, 11.42], [0.0, 2.97, 11.44], [2.1, 2.97, 13.52], [0.0, 1.48, 13.52], [-2.1, 5.94, 13.52], [0.0, 0.0, 15.62], [2.1, 4.45, 15.62], [0.0, 2.97, 15.62], [-2.1, 8.91, 17.72], [0.0, 1.48, 17.72], [-2.1, 5.94, 17.72], [0.0, 0.0, 19.82], [2.1, 4.45, 19.82], [0.0, 2.97, 19.82], [2.1, 2.97, 21.92], [0.0, 1.48, 21.92], [-2.1, 5.94, 21.92], [4.2, 5.94, 24.0], [2.09, 4.45, 24.01], [-0.0, 2.98, 23.99], [2.06, 2.96, 26.12], [-0.02, 1.49, 26.07], [-2.1, 5.98, 26.06], [-0.03, 0.18, 28.35], [2.02, 4.43, 28.15], [-0.08, 3.0, 28.2], [0.0, 5.91, 7.29], [-2.1, 4.44, 7.36], [0.0, 8.92, 7.2], [2.1, 8.89, 9.32], [-0.0, 7.41, 9.35], [2.1, 5.96, 9.36], [0.0, 5.94, 11.44], [-2.1, 4.46, 11.42], [0.0, 8.91, 11.44], [-2.1, 2.97, 13.52], [0.0, 7.42, 13.52], [2.1, 5.94, 13.52], [0.0, 5.94, 15.62], [-2.1, 4.45, 15.62], [0.0, 8.91, 15.62], [-2.1, 2.97, 17.72], [-0.0, 7.42, 17.72], [2.1, 5.94, 17.72], [0.0, 5.94, 19.82], [-2.1, 4.45, 19.82], [0.0, 8.91, 19.82], [2.1, 8.91, 21.92], [-0.0, 7.42, 21.92], [2.1, 5.94, 21.92], [-0.0, 5.95, 24.02], [-2.1, 4.45, 24.0], [-0.0, 8.91, 24.0], [-2.08, 2.97, 26.1], [-0.0, 7.43, 26.11], [2.09, 5.93, 26.1], [0.07, 6.13, 28.41], [-2.06, 4.61, 28.1], [0.03, 9.13, 28.0], [-2.04, 8.28, 53.28], [2.99, 4.47, 52.77], [1.22, 9.97, 52.69], [-0.02, 2.21, 52.45], [-1.21, 7.32, 51.37], [1.22, 7.55, 51.43], [-0.02, 4.0, 50.69], [-2.13, 5.21, 50.59], [2.07, 5.3, 50.61], [0.0, 0.52, 50.54], [1.17, 9.18, 49.57], [-1.28, 9.19, 49.63], [-0.03, 2.25, 48.8], [1.24, 6.13, 48.45], [-1.31, 6.11, 48.44], [2.07, 8.24, 47.55], [-2.13, 8.24, 47.55], [-1.31, 4.42, 46.66], [1.26, 4.42, 46.66], [-0.03, 8.28, 46.32], [2.95, 7.33, 45.45], [-3.0, 7.35, 45.44], [-0.03, 9.99, 44.56], [2.07, 5.27, 44.52], [-2.13, 5.27, 44.52], [-0.03, 6.49, 44.47], [1.19, 3.2, 43.59], [-1.26, 3.19, 43.6], [-0.03, 8.2, 42.72], [-2.95, 6.12, 42.38], [2.88, 6.12, 42.37], [-2.13, 8.24, 41.49], [2.07, 8.24, 41.49], [2.89, 4.42, 40.6], [-2.94, 4.42, 40.6], [-0.03, 2.35, 40.26], [-1.25, 7.33, 39.39], [1.2, 7.35, 39.38], [-0.03, 4.06, 38.5], [-2.13, 5.27, 38.45], [2.07, 5.27, 38.45], [-0.03, 0.55, 38.41], [1.19, 9.14, 37.53], [-1.26, 9.13, 37.53], [-0.03, 2.27, 36.65], [1.25, 6.12, 36.31], [-1.32, 6.12, 36.31], [2.07, 8.24, 35.42], [-2.13, 8.24, 35.43], [-1.32, 4.42, 34.53], [1.24, 4.41, 34.56], [-0.03, 8.35, 34.21], [2.95, 7.32, 33.33], [-3.0, 7.34, 33.32], [-0.02, 10.11, 32.47], [2.02, 5.25, 32.45], [-2.08, 5.29, 32.38], [-0.01, 6.54, 32.45], [1.25, 3.11, 31.47], [-1.24, 3.15, 31.48], [-0.14, 8.24, 30.67], [-2.21, 6.21, 30.02], [2.44, 5.94, 30.14], [1.95, 8.18, 29.44]], "relaxed_positions_A": [[0.0, 11.85, 7.29], [2.1, 4.44, 7.36], [0.0, 2.99, 7.2], [-2.1, 8.89, 9.32], [-0.0, 1.47, 9.35], [-2.1, 5.96, 9.36], [0.0, 0.0, 11.44], [2.1, 4.46, 11.42], [0.0, 2.97, 11.44], [2.1, 2.97, 13.52], [0.0, 1.48, 13.52], [-2.1, 5.94, 13.52], [0.0, 0.0, 15.62], [2.1, 4.45, 15.62], [0.0, 2.97, 15.62], [-2.1, 8.91, 17.72], [0.0, 1.48, 17.72], [-2.1, 5.94, 17.72], [0.0, 0.0, 19.82], [2.1, 4.45, 19.82], [0.0, 2.97, 19.82], [2.1, 2.97, 21.92], [0.0, 1.48, 21.92], [-2.1, 5.94, 21.92], [4.2, 5.95, 24.01], [2.1, 4.46, 24.01], [0.0, 2.99, 23.98], [2.08, 2.96, 26.12], [-0.01, 1.52, 26.06], [-2.1, 5.98, 26.07], [-0.03, 0.19, 28.3], [2.04, 4.46, 28.12], [-0.04, 3.02, 28.22], [0.0, 5.91, 7.29], [-2.1, 4.44, 7.36], [0.0, 8.92, 7.2], [2.1, 8.89, 9.32], [-0.0, 7.41, 9.35], [2.1, 5.96, 9.36], [0.0, 5.94, 11.44], [-2.1, 4.46, 11.42], [0.0, 8.91, 11.44], [-2.1, 2.97, 13.52], [0.0, 7.42, 13.52], [2.1, 5.94, 13.52], [0.0, 5.94, 15.62], [-2.1, 4.45, 15.62], [0.0, 8.91, 15.62], [-2.1, 2.97, 17.72], [0.0, 7.42, 17.72], [2.1, 5.94, 17.72], [0.0, 5.94, 19.82], [-2.1, 4.45, 19.82], [0.0, 8.91, 19.82], [2.1, 8.91, 21.92], [0.0, 7.42, 21.92], [2.1, 5.94, 21.92], [0.01, 5.96, 24.04], [-2.09, 4.46, 24.0], [0.01, 8.91, 24.02], [-2.07, 2.98, 26.1], [0.03, 7.43, 26.15], [2.11, 5.95, 26.09], [0.05, 6.07, 28.38], [-2.06, 4.6, 28.12], [0.03, 9.15, 28.04], [-2.08, 8.13, 53.29], [2.95, 4.31, 52.78], [1.17, 9.82, 52.69], [-0.07, 2.06, 52.46], [-1.25, 7.17, 51.38], [1.18, 7.4, 51.44], [-0.06, 3.84, 50.7], [-2.17, 5.06, 50.59], [2.03, 5.14, 50.62], [-0.04, 0.37, 50.55], [1.12, 9.03, 49.57], [-1.32, 9.04, 49.63], [-0.08, 2.1, 48.81], [1.2, 5.97, 48.46], [-1.36, 5.96, 48.44], [2.02, 8.09, 47.55], [-2.18, 8.09, 47.55], [-1.36, 4.27, 46.66], [1.21, 4.27, 46.67], [-0.08, 8.13, 46.32], [2.9, 7.18, 45.45], [-3.05, 7.2, 45.45], [-0.08, 9.84, 44.57], [2.02, 5.12, 44.52], [-2.18, 5.12, 44.52], [-0.08, 6.34, 44.48], [1.14, 3.05, 43.59], [-1.3, 3.04, 43.6], [-0.08, 8.05, 42.72], [-3.0, 5.97, 42.38], [2.83, 5.97, 42.37], [-2.18, 8.09, 41.49], [2.02, 8.09, 41.49], [2.84, 4.27, 40.6], [-2.99, 4.27, 40.61], [-0.08, 2.19, 40.26], [-1.29, 7.18, 39.39], [1.15, 7.2, 39.39], [-0.08, 3.91, 38.5], [-2.18, 5.12, 38.46], [2.02, 5.12, 38.46], [-0.08, 0.4, 38.42], [1.14, 8.99, 37.53], [-1.3, 8.97, 37.54], [-0.08, 2.11, 36.66], [1.2, 5.97, 36.32], [-1.37, 5.97, 36.31], [2.02, 8.09, 35.43], [-2.18, 8.09, 35.43], [-1.37, 4.26, 34.54], [1.2, 4.26, 34.55], [-0.08, 8.2, 34.2], [2.91, 7.16, 33.35], [-3.04, 7.19, 33.32], [-0.06, 9.93, 32.41], [2.0, 5.11, 32.43], [-2.12, 5.13, 32.37], [-0.05, 6.38, 32.43], [1.21, 2.98, 31.48], [-1.26, 2.99, 31.51], [-0.21, 8.01, 30.56], [-2.43, 6.08, 30.1], [2.48, 5.87, 30.15], [1.97, 8.13, 29.43]], "largest_force_eV_per_A": 0.061}, "notes_on_the_results": {"warnings": ["Alone, the slab of TiPtGe has states deep in its gap, as a face that isn't fully reconstructed does. Its bare levels, the dipole and the work may therefore be far from a real surface's, and so may the line-up where the crystals hardly bond.", "Alone, the slab of IrAs₃ has states deep in its gap, as a face that isn't fully reconstructed does. Its bare levels, the dipole and the work may therefore be far from a real surface's, and so may the line-up where the crystals hardly bond."]}, "run_times": ["structure search with the learned potential PET-MAD and D3 (130 atoms): 265 s on 16 vCPUs (Intel Xeon).", "r²SCAN+rVV10 potentials and edges of a bulk crystal in our DFT code, 2 runs (3 to 16 atoms): 5 to 7 s each on 16 vCPUs (AMD EPYC).", "HSE06 band edges of a bulk crystal in our DFT code, 2 runs (3 to 16 atoms): 8 to 31 s each on 16 vCPUs (AMD EPYC).", "r²SCAN+rVV10 relaxation of a slab in our DFT code, 5 runs (64 to 130 atoms): 131 to 739 s each on 16 vCPUs (Intel Xeon).", "r²SCAN+rVV10 single point of a slab in our DFT code, 5 runs (64 to 130 atoms): 74 to 305 s each on 16 vCPUs (AMD EPYC, Intel Xeon)."]}